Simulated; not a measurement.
{"formula": "La5Mn2B6", "space_group": "R-3m", "property": "Bader charges", "method": {"name": "r²SCAN, with Bader's analysis of the density", "program": "our DFT code", "known_error": "In our tests on over 100 crystals, our DFT code's and VASP's mean charges of an element differed by 0.01 e in the median, and by about 0.3 e at most, in perchlorates, where our DFT code's match a calculation with all the electrons."}, "notes": ["Sites are numbered by element in the order of the structure's list, and are given only where an element's atoms differ by 0.05 e or more.", "A Bader charge is not an oxidation state: in a salt it's usually smaller, and in an alloy it also counts how the atoms share the space.", "Our own script averages the atoms' charges, and gives any maximum of the density on a bond between two like atoms of a non-metal or metalloid to those atoms.", "Electrons between the atoms, as in an electride, count as an atom's unless the density has a maximum there.", "The remaining notes are on the crystal's structure and ground state.", "r²SCAN can give a metal moments that are too large, or that the real one lacks, and can choose the wrong order."], "values": {"mean_charges_e": {"La": 0.72, "Mn": -0.02, "B": -0.59}, "charges_of_unlike_sites_e": {"La1": 0.08, "La2": 0.88, "La3": 0.88}, "mean_basin_volumes_Å3": {"La": 28.8, "Mn": 16.2, "B": 9.2}}, "structure": {"cell": {"a": 5.499, "c": 26.571}, "sites": [["La", "3a", 0, 0, 0], ["La", "6c", 0, 0, 0.2483], ["La", "6c", 0, 0, 0.4199], ["Mn", "6c", 0, 0, 0.1201], ["B", "18g", 0.3329, 0, 0.5]], "relaxed_in": "r²SCAN", "starting_structure": "a guess, made by putting other elements into a structure that a learned potential had relaxed, and scaling its cell"}, "ground_state": {"method": "r²SCAN", "program": "our DFT code", "energy_above_hull_meV_per_atom": 16, "magnetic_order": "antiferromagnetic"}, "run_times": {"this_property": ["Our DFT code, r²SCAN single point with Bader charges (26 atoms, 256 k-points, spin-polarised): 1.9 min on 16 vCPUs (AMD EPYC)."]}}